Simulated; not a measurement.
{"reaction": "MoO2F2 + BCl3 → MoO2ClF + BCl2F", "what": "Exchange of ligands in the gas: F on Mo changes places with Cl on the B of BCl3.", "about": "One reaction of two uncharged molecules in the gas. The first is a precursor for atomic layer or chemical vapour deposition, a fragment of one or the product of its earlier exchanges, and the other a co-reactant, etchant, by-product or radical that it may meet. Such reactions run where doses overlap, and are only analogues of those on a surface. The reaction was listed by rule, so the same pair may react faster in another way, and its molecules may never have been made. Each is taken as a monomer, though some, such as BH3 and many of Al's, dimerise. Formulas show which atoms are joined, and no multiple bonds.", "method": {"program": "PySCF 2.15.1, in Gaussian basis sets with density fitting. Elements beyond Kr have scalar-relativistic core potentials, and lighter ones no relativity.", "search": "The learned potential OrbMol-v2 searched each molecule's shapes, conformers and spins. It sought the path from random guesses with the bonds half made, and by drawing the free molecules together, and followed each saddle down on both sides. Isomers of one complex are taken to interconvert freely.", "structures": "The lowest few forms of each molecule and the lowest path's saddles were relaxed in ωB97X-D3(BJ), in def2-TZVP with def2-SVP on C and H. So were that path's intermediates, and the reactants' complex and the deepest one where the potential binds them by over 34 kJ/mol, in one whole spin. That functional also gave the harmonic vibrations (by finite differences), the dipoles, the Mayer bond orders and the Hirshfeld charges, whose free atoms are spherical, spin-restricted Hartree–Fock ones.", "energies": "Single points on those structures in def2-TZVPD, with no counterpoise correction. ωB97M-V is the main method, and each molecule has the spin that is lowest in it. Open shells are unrestricted, and so is a singlet saddle, pair's complex or molecule with a partly filled d shell, where ωB97X-D3(BJ) finds that lower. Those states were tested for stability only in that functional, from which the others start. The d⁰ molecules of Cr, Ru and Os were tested too, unless a doubt says otherwise, but are taken as open shells only where all four functionals prefer that by 8 kJ/mol or more, since exact exchange favours it. Other singlet molecules are restricted and untested. r²SCAN has no exact exchange, and usually puts barriers too low. Spin–orbit coupling is left out, but for the levels of free O, OH and halogen atoms, which are from separate first-order PBE0 runs in our DFT code.", "CCSD(T)": "On restricted Hartree–Fock orbitals with a frozen core, in def2-TZVPP, plus MP2's change on going to def2-QZVPP. It isn't extrapolated to a complete basis. Transition metals' outer s and p shells, and the d shells of Ga to Br and In to I, are correlated in these valence bases with no counterpoise correction, which overbinds their saddles and complexes (by up to 26 kJ/mol, or 39%, in a few tests in MP2).", "thermal_terms": "Ideal gases at 1 bar, of rigid rotors with unscaled harmonic vibrations, each in one conformer. The entropy of modes under about 100 cm⁻¹ is damped by Grimme's formula. All the methods share these terms.", "rates": "Transition-state theory from the free reactants over each saddle, with Eckart's tunnelling. That is in series with their meeting, as hard spheres 5 Å across, and with the products' parting, by detailed balance with such a meeting (or for a single product, with its falling apart at kT/h). They're forward rates, in the limit of high pressure, with any complex in a steady state. An error of 10 kJ/mol changes one eightfold at 300 °C. The shared entropies' error can be tenfold too, and isn't in the spread."}, "known_errors": ["Against measurements on small molecules, ωB97M-V missed three of our five marks. Its reaction enthalpies are off by 7 kJ/mol on average (8%) in 27 cases with no transition metal, which passed, and by 20 (24%) in 14 with one, which missed. Its 16 rates of abstraction are off threefold on average, which passed. Its 12 other rates are off twentyfold, and their changes between like cases by 106%, which missed. The worst are its only two of transition metals: Ti(NMe2)4 with NH3 is ten million times too slow, for no known reason, and Fe(CO)4 with H2, which changes spin, 20,000 times too fast. Its 20 activation energies are off by 7 kJ/mol (42%), which missed. In that order CCSD(T), which lacks that Ti case, is off by 6%, 16%, elevenfold, eightfold and 21%. Four more cases have no calculated rate. Nearly all the rates are of silanes and germanes, and none is of Mo, W, Ru, Rh or Ir, nor of an exchange between centres, a silylation, an addition to an oxo or a transfer of O.", "In 47 random cases with a rate, most of them small, a separate search from other random starts gave one over ten times higher in 1 (2%), by 300,000 times, and over ten times lower in 2.", "DFT refines only the potential's lowest saddle for a stage, unless that fails. "], "molecules": {"MoO2F2": {"spin": "singlet", "reacting_bonds": ["Mo–F 1.84 Å, order 0.82"], "charges_e": ["Mo +1.10"], "dipole_D": 0.82, "symmetry_number": 2}, "BCl3": {"spin": "singlet", "reacting_bonds": ["B–Cl 1.74 Å, order 1.33"], "charges_e": ["B +0.16"], "dipole_D": 0.0, "symmetry_number": 6}, "MoO2ClF": {"spin": "singlet", "reacting_bonds": ["Mo–Cl 2.24 Å, order 0.99"], "charges_e": ["Mo +0.99"], "dipole_D": 0.95, "symmetry_number": 1}, "BCl2F": {"spin": "singlet", "reacting_bonds": ["B–F 1.32 Å, order 1.27"], "charges_e": ["B +0.25"], "dipole_D": 0.28, "symmetry_number": 2}}, "reaction_enthalpy_at_298_K_kJ_mol": {"ωB97M-V": -59.0, "PW6B95-D3(BJ)": -63.6, "PBE0-D3(BJ)": -60.0, "r²SCAN-D4": -59.1, "CCSD(T)": -67.0, "range": "8.0 kJ/mol, 13% of their mean size", "signs": "agree"}, "of_which_zero_point_kJ_mol": 1.6, "reaction_entropy_at_298_K_J_mol_K": 15.1, "ωB97M-V_reaction_free_energy_at_1_bar_kJ_mol": {"100 °C": -64.6, "200 °C": -66.0, "300 °C": -67.4, "400 °C": -68.8}, "paths": [{"whole_spin": "singlet", "tries": 192, "path": "The lowest found. A lower one may exist.", "stages": [{"saddle_between": "the reactants' complex and the products' complex, by descents in DFT", "imaginary_mode_cm-1": "187i", "enthalpy_over_the_free_reactants_at_298_K_kJ_mol": {"ωB97M-V": 9.2, "PW6B95-D3(BJ)": 12.8, "PBE0-D3(BJ)": 14.2, "r²SCAN-D4": 11.1, "CCSD(T)": 4.9, "range": "9.3 kJ/mol, 89% of their mean size", "signs": "agree"}, "of_which_zero_point_kJ_mol": 1.4, "entropy_at_298_K_J_mol_K": -162.4, "parting": ["Mo–F 1.94 Å, order 0.56", "B–Cl 1.83 Å, order 1.02"], "forming": ["Mo–Cl 2.80 Å, order 0.34", "B–F 1.92 Å, order 0.31"], "charge_on_the_first_reactants_atoms_e": 0.03, "structure_Å": "Mo 0.00 0.00 0.00; F -1.41 0.65 -1.00; F 0.85 0.85 1.52; O -0.24 -1.60 0.32; O 1.27 0.04 -1.06; Cl -1.82 0.77 1.98; B -0.33 0.96 3.03; Cl 0.02 2.56 3.61; Cl 0.16 -0.46 3.92"}], "lowest_complexes_found": [{"what": "the products' complex", "enthalpy_over_the_free_reactants_at_298_K_kJ_mol": {"ωB97M-V": -65.0, "PW6B95-D3(BJ)": -70.4, "PBE0-D3(BJ)": -65.2, "r²SCAN-D4": -64.5, "range": "5.9 kJ/mol, 9% of their mean size", "signs": "agree"}, "entropy_at_298_K_J_mol_K": -129.0, "parting": ["Mo–F 3.39 Å, order 0.00", "B–Cl 3.31 Å, order 0.02"], "forming": ["Mo–Cl 2.25 Å, order 0.98", "B–F 1.32 Å, order 1.24"], "charge_on_the_first_reactants_atoms_e": 0.02}]}], "rates": {"°C": [100, 200, 300, 400], "log10_rate_constant_cm3_per_molecule_and_s": {"ωB97M-V": [-16.3, -15.9, -15.6, -15.4], "PW6B95-D3(BJ)": [-16.8, -16.3, -15.9, -15.7], "PBE0-D3(BJ)": [-17.0, -16.4, -16.1, -15.8], "r²SCAN-D4": [-16.5, -16.1, -15.8, -15.5], "CCSD(T)": [-15.7, -15.4, -15.2, -15.0], "range": [1.3, 1.0, 0.9, 0.8]}, "ωB97M-V_log10_chance_per_collision": [-6.7, -6.4, -6.1, -5.9], "ωB97M-V_limited_at_300_°C_by": "a saddle", "ωB97M-V_tunnelling_factor_at_the_highest_saddle": [1.0, 1.0, 1.0, 1.0]}, "run_times": ["search over shapes, conformers and spins, with the learned potential OrbMol-v2, 4 runs (4 to 5 atoms): 11 to 17 s each on 4 vCPUs (AMD EPYC).", "ωB97X-D3(BJ) relaxations and vibrations, and single points in four functionals, in PySCF, 2 runs (5 atoms): 117 to 132 s each on 8 vCPUs (AMD EPYC).", "ωB97X-D3(BJ) relaxations and vibrations, and single points in four functionals, in PySCF, 2 runs (4 atoms): 60 to 66 s each on 4 vCPUs (AMD EPYC).", "search for a reaction's path, with the learned potential OrbMol-v2, 2 runs (9 atoms): 124 to 349 s each on 16 vCPUs (AMD EPYC, Intel Xeon).", "ωB97X-D3(BJ) saddle search and vibrations, and single points in four functionals, in PySCF, 2 runs (9 atoms): 1,511 to 2,610 s each on 16 vCPUs (AMD EPYC, Intel Xeon).", "ωB97X-D3(BJ) relaxation of a complex, its vibrations, and single points in four functionals, in PySCF (9 atoms): 1,310 s on 16 vCPUs (Intel Xeon).", "CCSD(T) in a triple-zeta basis, and MP2 in that and a quadruple-zeta one, in PySCF, 2 runs (9 atoms): 2,844 to 5,814 s each on 16 vCPUs (AMD EPYC, Intel Xeon).", "CCSD(T) in a triple-zeta basis, and MP2 in that and a quadruple-zeta one, in PySCF, 2 runs (5 atoms): 209 to 257 s each on 8 vCPUs (AMD EPYC).", "CCSD(T) in a triple-zeta basis, and MP2 in that and a quadruple-zeta one, in PySCF, 2 runs (4 atoms): 59 to 63 s each on 4 vCPUs (AMD EPYC)."]}